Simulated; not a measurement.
{"formula": "Y3Pt4Si6", "space_group": "P2_1/m", "property": "orbital make-up of the electronic states", "method": {"name": "r²SCAN, with Löwdin's projections of the states", "program": "our DFT code", "known_error": "In our tests on 61 crystals, our DFT code and VASP agreed within 0.05 eV on a centre and 1 point on a share nine times in ten, but another choice of orbitals often changes a share by 10 to 60% of itself, and typically moves a centre by 0.1 eV, or by 0.3 for an early metal's d and 0.7 for a metal's p."}, "notes": ["Our DFT code projects the states on free atoms' orbitals, made orthogonal by Löwdin's method, and our own script averages over energy, so counts and shares are approximate.", "A shell's centre is the mean energy of the middle 80% of its filled states, over all its element's atoms, and its marks are the means around their 10% and 90% points. Its count includes its share of the bonds, so a formally empty shell has one too.", "Energies are from the Fermi level, and states are counted down to −12 eV, or −17 for Y 4d and Si 3p. A shell may have gaps between its marks, so its centre is a mean and needn't be a level. Weight in a distant band can pull a mark far out, and the centre too.", "Densities of states are of both spins, and are converged to about 5%, except beside narrow peaks and in dips. Those at the Fermi level are averaged over about 0.1 eV, so beside a steep edge they take in its tail.", "The rest of the states lies in shells that aren't named, such as most elements' outer s, or in no orbital, as between the atoms. Most metals' empty p shells aren't projected on, so their neighbours' counts and shares take in part of that weight.", "The d shell of Y is wide enough to take in part of the neighbours' states, so its weight in the filled states and at the Fermi level can be too high.", "These states are calculated without spin–orbit coupling, which would split Pt 5d."], "structure": {"cell": {"a": 8.508, "b": 4.235, "c": 12.916, "beta": 99.54}, "sites": [["Y", "2e", 0.0701, 0.25, 0.3139], ["Y", "2e", 0.5864, 0.25, 0.3125], ["Y", "2e", 0.7657, 0.25, 0.0616], ["Pt", "2e", 0.1501, 0.25, 0.5874], ["Pt", "2e", 0.4693, 0.25, 0.876], ["Pt", "2e", 0.6461, 0.25, 0.5981], ["Pt", "2e", 0.9682, 0.25, 0.8757], ["Si", "2e", 0.1235, 0.25, 0.0698], ["Si", "2e", 0.1937, 0.25, 0.7759], ["Si", "2e", 0.3777, 0.25, 0.4979], ["Si", "2e", 0.4118, 0.25, 0.0695], ["Si", "2e", 0.696, 0.25, 0.7845], ["Si", "2e", 0.8727, 0.25, 0.5049]], "relaxed_in": "r²SCAN", "starting_structure": "a guess, made by putting other elements into another crystal's structure, and relaxing or resizing it with learned potentials"}, "values": {"filled_shells": {"Y 4d": {"electrons_per_atom": 2.2, "centre_eV": -3.03, "lower_mark_eV": -8.4, "upper_mark_eV": -0.5}, "Pt 5d": {"electrons_per_atom": 8.9, "centre_eV": -4.81, "lower_mark_eV": -6.8, "upper_mark_eV": -2.6}, "Si 3p": {"electrons_per_atom": 2.9, "centre_eV": -4.04, "lower_mark_eV": -7.7, "upper_mark_eV": -1.0}}, "states_at_the_fermi_level_per_eV_per_atom": 0.33, "mean_states_per_eV_per_atom_in_ranges_from_the_fermi_level": {"−1.5 to 0 eV": 0.41, "−0.3 to 0 eV": 0.3, "0 to 0.3 eV": 0.32, "0 to 1.5 eV": 0.27}, "shares_at_the_fermi_level_percent": {"Si 3p": 36, "Y 4d": 36, "Pt 5d": 15, "the rest": 14}, "states_at_the_fermi_level_per_eV_per_atom_of_its_element": {"Y 4d": 0.51, "Pt 5d": 0.16, "Si 3p": 0.26}}, "ground_state": {"method": "r²SCAN", "program": "our DFT code", "energy_above_hull_meV_per_atom": 0, "magnetic_order": "none"}, "notes_on_the_results": {"notes": ["Within 1.5 eV of the Fermi level the density of states, per eV and atom and averaged over about 0.1 eV, is highest (0.58) at −1.25 eV. Within 1.5 eV of the Fermi level it is lowest (0.15) at +1.35 eV."]}, "run_times": {"this_property": ["Our DFT code, r²SCAN single point with density of states (26 atoms, 135 k-points, 768-point k-mesh for the density of states): 1.9 min on 16 vCPUs (AMD EPYC)."]}}